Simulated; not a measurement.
{"formula": "Ta2Nb5Ni6", "space_group": "R-3m", "property": "plasma frequency and Fermi velocity", "method": {"name": "r²SCAN", "program": "The DFT code and BoltzTraP2 26.3.1", "known_error": "In our tests on 28 metals, its plasma frequencies missed the measured ones by 13% in the median and were mostly too high, most of all in the magnets Fe and FeSn, at 1.7 and 2.6 times the measured."}, "notes": ["BoltzTraP2 interpolated the bands from 2317 irreducible k-points. The sums over the Fermi surface are at 300 K, without spin–orbit coupling. The plasma frequency is Drude's, unscreened. All electrons are taken to have one mean free path λ, which isn't calculated. Correlations that make electrons heavier are left out."], "values": {"plasma_frequency_eV": 2.71, "rms_fermi_velocity_1e5_m_per_s": 1.96, "resistivity_times_mean_free_path_1e-16_ohm_m2": 14.4, "lowest_plasma_frequency_eV": 2.63, "highest_plasma_frequency_eV": 2.87, "resistivity_times_mean_free_path_along_best_axis_1e-16_ohm_m2": 12.7, "resistivity_times_mean_free_path_along_worst_axis_1e-16_ohm_m2": 15.5}, "structure": {"cell": {"a": 4.909, "c": 26.686}, "sites": [["Ta", "6c", 0, 0, 0.1644], ["Nb", "3a", 0, 0, 0], ["Nb", "6c", 0, 0, 0.3466], ["Nb", "6c", 0, 0, 0.4517], ["Ni", "18h", 0.1638, 0.8362, 0.7455]], "relaxed_in": "r²SCAN", "starting_structure": "a guess, made by putting other elements into another crystal's structure, and relaxing or resizing it with learned potentials"}, "ground_state": {"method": "r²SCAN", "program": "dft", "energy_above_hull_meV_per_atom": 7, "magnetic_order": "none"}, "notes_on_the_results": {"notes": ["The plasma frequency is 2.63 eV in the ab plane and 2.87 along c, with a root mean square of 2.71. On their own k-mesh, these sums have 1.05 states per eV and atom at the Fermi level.", "The resistivity times λ is 15.5 × 10⁻¹⁶ Ω m² in the ab plane and 12.7 along c, with a harmonic mean of 14.4."]}, "run_times": {"this_property": ["r²SCAN single point with band energies (13 atoms, 256 k-points, bands at 50 k-points): 22 s on 4 vCPUs (AMD EPYC).", "r²SCAN single point with band energies, 11 runs (13 atoms, 256 k-points): from 10 s (bands at 132 k-points) to 38 s (bands at 773 k-points) on 16 vCPUs (AMD EPYC), summing to 4.6 min.", "BoltzTraP2, band interpolation and Boltzmann transport, 5 runs (13 atoms, 10 bands): from 4 s (319 irreducible k-points) to 53 s (2,317 irreducible k-points) on 4 vCPUs, summing to 80 s.", "Together these used 80 vCPU-minutes."]}}